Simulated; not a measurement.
{"material": "amorphous Si₈₁Al₁₉ oxide", "family": "silicate, aluminate and oxynitride glasses", "design": {"Al": 19, "Mg": 0, "Sr": 0, "La": 0, "Y": 0, "Sc": 0, "Ta": 0, "Ti": 0, "nitrogen": 0}, "nominal_atomic_percent": {"Si": 27.88, "Al": 6.54, "O": 65.58}, "method": "One small cell of this glass, which a learned potential quenched from the melt. r²SCAN in the DFT code relaxed the atoms without spin, in a cell whose volume the potential had set, and HSE06 was run on the result. A gap lies between a cell's highest filled and lowest empty levels at Γ, so tail and defect states count. The formation energy is from the elements' crystals and O₂ and N₂ molecules, with no correction. The quench is many orders of magnitude faster than any real melt's, and the glass has no hydrogen or pores, so a deposited film may be denser or lighter. This composition may crystallise or unmix when it is really melted.", "check_against_measurements": "None of these values has been checked against measurements.", "atoms_in_the_cell": {"Al": 4, "O": 52, "Si": 23}, "shows_crystalline_order": false, "formation_energy_ev_per_atom": -2.915, "r2scan_gap_ev": 5.025, "hse06_gap_ev": 6.108, "relaxation": {"converged": true, "steps": 4, "energy_change_ev": -0.067, "largest_force_left_ev_per_angstrom": 0.061}, "structure_from_the_learned_potential": {"cubic_cell_side_angstrom": 10.581, "positions_angstrom": {"Al": [[4.751, 0.051, 8.126], [2.021, 1.168, 8.648], [2.679, 5.749, 7.095], [3.943, 4.261, 4.627]], "O": [[9.079, 0.065, 6.351], [9.316, 9.738, 3.66], [7.473, 0.919, 0.406], [6.817, 6.072, 4.703], [0.433, 8.497, 1.885], [4.113, 6.011, 10.571], [6.49, 4.94, 9.708], [7.98, 8.978, 0.305], [7.857, 6.985, 9.106], [0.041, 4.864, 4.79], [6.928, 8.103, 3.067], [2.721, 8.926, 6.472], [1.15, 2.551, 4.595], [5.182, 9.235, 7.276], [5.144, 1.79, 1.242], [4.337, 7.787, 2.361], [0.145, 3.231, 9.806], [2.549, 4.337, 5.85], [8.843, 4.437, 2.846], [0.626, 0.672, 7.842], [9.021, 4.7, 8.684], [1.379, 6.689, 6.427], [5.375, 0.232, 9.658], [9.386, 2.043, 3.62], [5.276, 4.144, 5.705], [9.138, 6.832, 3.776], [2.034, 1.613, 10.299], [7.1, 5.33, 7.134], [4.679, 8.115, 4.906], [0.714, 2.686, 1.857], [8.064, 8.404, 5.456], [0.478, 5.853, 2.381], [5.694, 9.746, 1.401], [4.227, 3.108, 3.359], [3.456, 1.062, 7.79], [2.277, 4.185, 0.487], [9.811, 0.04, 1.112], [0.415, 3.639, 7.102], [4.12, 6.735, 7.063], [0.871, 0.394, 3.071], [6.448, 7.004, 0.79], [7.848, 3.676, 5.166], [3.733, 5.779, 3.866], [9.059, 10.416, 9.069], [9.375, 6.801, 0.664], [2.194, 7.907, 4.133], [9.063, 2.178, 7.979], [2.393, 5.239, 8.697], [6.87, 2.648, 2.954], [5.625, 4.443, 1.526], [1.516, 6.721, 0.182], [0.187, 8.863, 5.616]], "Si": [[7.688, 7.346, 4.285], [5.887, 0.547, 0.545], [8.631, 10.445, 0.041], [4.228, 8.227, 6.478], [9.933, 5.475, 3.464], [5.586, 5.505, 0.341], [9.313, 9.443, 5.274], [7.609, 5.445, 8.623], [0.334, 7.005, 1.256], [1.295, 2.906, 0.356], [5.807, 8.26, 1.955], [3.708, 7.357, 3.82], [6.73, 4.769, 5.685], [0.403, 1.945, 3.267], [8.214, 3.163, 3.655], [10.405, 9.892, 2.451], [2.558, 5.554, 10.248], [5.413, 2.997, 2.299], [0.988, 3.831, 5.587], [9.611, 0.654, 7.772], [9.979, 3.456, 8.378], [1.571, 8.074, 5.66], [8.035, 7.421, 0.05]]}}, "structure_relaxed_by_dft": {"cubic_cell_side_angstrom": 10.581, "positions_angstrom": {"Al": [[4.722, 10.572, 8.152], [2.032, 1.153, 8.678], [2.661, 5.771, 7.087], [3.939, 4.237, 4.628]], "O": [[9.085, 0.075, 6.359], [9.303, 9.762, 3.661], [7.451, 0.906, 0.423], [6.824, 6.097, 4.741], [0.412, 8.509, 1.902], [4.113, 6.001, 10.531], [6.503, 4.931, 9.731], [7.961, 8.966, 0.289], [7.848, 6.979, 9.091], [0.054, 4.843, 4.754], [6.971, 8.101, 3.064], [2.747, 8.909, 6.461], [1.168, 2.546, 4.577], [5.207, 9.204, 7.293], [5.133, 1.795, 1.244], [4.366, 7.735, 2.358], [0.188, 3.209, 9.76], [2.546, 4.323, 5.862], [8.839, 4.463, 2.834], [0.619, 0.674, 7.889], [9.028, 4.7, 8.7], [1.375, 6.697, 6.393], [5.351, 0.204, 9.682], [9.388, 2.068, 3.611], [5.299, 4.114, 5.67], [9.16, 6.848, 3.81], [2.069, 1.615, 10.326], [7.073, 5.296, 7.156], [4.704, 8.113, 4.896], [0.695, 2.709, 1.842], [8.07, 8.429, 5.472], [0.48, 5.87, 2.378], [5.685, 9.745, 1.435], [4.201, 3.086, 3.351], [3.45, 1.014, 7.801], [2.276, 4.199, 0.485], [9.79, 0.044, 1.106], [0.387, 3.637, 7.076], [4.12, 6.716, 7.037], [0.861, 0.409, 3.049], [6.459, 6.996, 0.793], [7.872, 3.705, 5.158], [3.74, 5.772, 3.902], [9.031, 10.42, 9.072], [9.383, 6.814, 0.647], [2.217, 7.904, 4.116], [9.046, 2.178, 7.981], [2.348, 5.273, 8.697], [6.858, 2.679, 2.963], [5.588, 4.452, 1.542], [1.523, 6.749, 0.191], [0.206, 8.89, 5.591]], "Si": [[7.707, 7.361, 4.308], [5.869, 0.539, 0.56], [8.604, 10.438, 0.039], [4.249, 8.216, 6.466], [9.933, 5.484, 3.459], [5.577, 5.497, 0.347], [9.323, 9.459, 5.277], [7.605, 5.433, 8.627], [0.335, 7.022, 1.26], [1.309, 2.906, 0.346], [5.826, 8.254, 1.972], [3.729, 7.344, 3.826], [6.732, 4.766, 5.679], [0.403, 1.959, 3.251], [8.216, 3.193, 3.646], [10.387, 9.912, 2.448], [2.546, 5.565, 10.242], [5.398, 2.997, 2.309], [0.993, 3.825, 5.576], [9.604, 0.661, 7.785], [9.976, 3.448, 8.368], [1.592, 8.088, 5.637], [8.03, 7.415, 0.034]]}}, "run_times": ["a learned potential's quench at 7 K/ps in LAMMPS, 4 melts to a run, 4 runs (398 to 401 atoms): 3,487 to 4,278 s each on 4 vCPUs (AMD EPYC).", "a learned potential's quench of 6 small cells in LAMMPS (81 atoms): 221 s on 4 vCPUs (AMD EPYC).", "r²SCAN relaxation, 6 runs (79 to 81 atoms): 23 to 56 s each on 16 vCPUs (Intel Xeon).", "r²SCAN single point, 6 runs (79 to 81 atoms): 6 to 12 s each on 16 vCPUs (Intel Xeon).", "HSE06 single point, 6 runs (79 to 81 atoms): 12 to 32 s each on 16 vCPUs (AMD EPYC, Intel Xeon)."]}